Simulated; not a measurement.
{"material": "P4₂/mnm TaO₂(100) on P-3m1 SrMg₂Bi₂(0001)", "family": "metals on semiconductors and insulators", "design": {"substrate": "SrMg2Bi2", "film": "TaO2", "fit": 1}, "method": "One abrupt interface between two stoichiometric slabs in vacuum, at 0 K, with the film strained to the substrate. Indices are on the axes of each space group's standard setting. Each crystal was relaxed beforehand in r²SCAN+rVV10 in VASP. The learned potential PET-MAD ranked its faces and endings, and with D3 chose the arrangement, and but for magnetic metals and some other magnets set the film's thinning and inner displacements and each slab's far face, which DFT holds as they are. r²SCAN+rVV10 in our DFT code (PAW, 480 eV, dipole correction) relaxed up to 6 Å on each side of the interface, and the same atoms of each slab alone, for up to three pairs of endings. The values are those of the pair with the highest work of separation less the cost of its two cuts, which is the potential's less what the bare slabs gain in DFT. Band edges are those of the unstrained bulk crystals in HSE06, plus any spin–orbit shift, lined up by the atoms' potentials in each slab's middle, and followed to the interface along any field there. The spin–orbit shifts of SrMg₂Bi₂ are HSE06's own, on that build. They're how far the whole zone's edges move, against the mean potential, when the coupling is turned on.", "check_against_measurements": {"summary": "The barriers were compared with published measurements on 249 pairs, whatever face was measured and with a pair's two barriers related by its measured gap, and were 0.45 eV off for electrons and 0.53 for holes (root mean square), with the largest misses on wide gaps. Their differences between two substrates under one metal beat predicting none, though for electrons only narrowly without the gaps of over 5 eV, but those between two metals on one substrate didn't: they were 0.44 eV off against 0.38, though 70% of those measured at 0.2 eV or more had the right sign. The works were compared with those of 62 pairs, mostly from liquid drops on ceramics or glass and then raised by 28% (the median by which the solid metals' calculated surface energies exceed their liquids' measured surface tensions), and were 0.76 J/m² too high on average, most of all on nitrides, SiC and diamond, and their differences were worse than predicting none (1.04 against 0.54 J/m²). The dipole is unchecked. Where two metals' barriers were calculated to differ by 0.65 eV or more, the measured difference was typically a third of that, so a ranking of metals is the calculation's, and may not hold in real contacts. The 25 electron barriers that were calculated at 0.6 eV or less, with 1.5 eV or more for holes, were 0.5 eV too low on average. About a fifth of the library was added after this comparison: most of its magnets, ordered alloys and semimetals, every crystal of over 24 atoms, and those with Pr, Nd or a noble gas. Eleven electron barriers with those metals, seven of them Cr's, were then 0.77 eV off, or 0.43 without Cr on BN, which was 2.2 eV too low. Three more were stopped unfinished.", "properties": {"electron barrier": {"bar": "missed, with an error in a change of substrate of 0.63 eV, against a bar of 0.40 and 1.31 for predicting no change", "least_change_taken_as_resolved": "0.65 eV"}, "hole barrier": {"bar": "missed, with an error in a change of substrate of 0.80 eV, against a bar of 0.40 and 1.71 for predicting no change", "least_change_taken_as_resolved": "0.8 eV"}}, "failed": {"a barrier's change between two metals on one substrate": "an error of 0.44 eV, against a bar of 0.40 and 0.38 for predicting no change", "work of separation": "an error in a change of 1.04 J/m², against a bar of 0.45 and 0.54 for predicting no change"}}, "known_limit": "Against measurements of liquid metals on crystals with a gap, this method's works of separation did worse than predicting no change. They are those of ideal, clean faces, and can be many times the measured ones, above all on diamond, SiC and nitrides.", "warnings": ["Nothing tests how far the two crystals would react in time, or whether this interface could be grown. Other faces, endings or oxygen contents can give very different values."], "caution": "Some of these results are doubtful; see the notes after them.", "substrate": {"formula": "SrMg2Bi2", "space_group": "P-3m1", "lattice_lengths_A": [4.796, 4.796, 7.939], "face": "(0001)", "cells_in_the_ending": 1, "outer_planes_before_relaxing": "Mg, Bi at 1.0 Å, Sr at 3.0 Å", "on_the_relaxed_bare_face": "each element's outermost atom lies at a depth of 0.0 Å for Mg, 0.6 Å for Bi and 2.7 Å for Sr", "hse06_gap_eV": 0.48, "r2scan_rvv10_gap_without_spin_orbit_coupling_eV": 1.14, "spin_orbit_coupling_included": true, "bare_ionisation_energy_eV": 3.39, "bare_electron_affinity_eV": 2.91}, "film": {"formula": "TaO2", "space_group": "P4_2/mnm", "lattice_lengths_A": [4.948, 4.948, 2.853], "face": "(100)", "cells_in_the_ending": 1, "outer_planes_before_relaxing": "O, Ta at 1.1 Å, O at 2.1 Å, O at 2.5 Å", "on_the_relaxed_bare_face": "each element's outermost atom lies at a depth of 0.0 Å for O and 1.2 Å for Ta", "note": "The lattice lengths are the unstrained crystal's, and the bare levels the strained film's.", "bare_work_function_eV": 5.22}, "fit": "3 cells of TaO₂(100) on 2 of SrMg₂Bi₂(0001), with [010] along [11-20], in 39.8 Å² and 75 atoms; the film is strained by −3.0% and −3.1% in the plane and +3.6% along its normal", "values": {"electron_barrier_eV": null, "hole_barrier_eV": null, "work_of_separation_J_per_m2": 0.98, "shortest_distance_across_A": 1.97, "interface_dipole_eV": null}, "standard_errors": {"electron_barrier_eV": null, "hole_barrier_eV": null, "interface_dipole_eV": null}, "definitions": {"electron_barrier_eV": "The substrate's conduction edge less the Fermi level.", "hole_barrier_eV": "The Fermi level less the substrate's valence edge.", "work_of_separation_J_per_m2": "The energy to part the interface into two relaxed slabs, with the film still strained.", "shortest_distance_across_A": "The shortest distance between an atom of the substrate and one of the film.", "interface_dipole_eV": "How far joining raises the film's levels against the substrate's, from where a common vacuum level puts them.", "standard_errors": "Rough allowances for tied endings, a field in a slab, charge in r²SCAN's bands or a semimetal's gap on the k-mesh. They aren't statistical, and leave out the method's own error."}, "search": ["the learned potential PET-MAD, with D3's dispersion, relaxed 32 placings, and has a work of separation of 0.78 J/m² for this one", "SrMg₂Bi₂ ends, before relaxing and in one cell of its face, in Mg, Bi at 1.0 Å, Sr at 3.0 Å", "TaO₂ ends, before relaxing and in one cell of its face, in O, Ta at 1.1 Å, O at 2.1 Å, O at 2.5 Å"], "other_endings": [], "bonding": "shortest distance across 1.97 Å (O–Mg, the film's atom first); contacts within 1.17 times their covalent radii and 0.7 Å of both atoms' shortest: O–Mg 5.0 per nm² at 1.97–2.00 Å, Ta–Bi 2.5 per nm² at 3.16 Å", "structure": {"cell_A": [[4.796, 0.0, 0.0], [0.0, 8.307, 0.0], [0.0, 0.0, 50.4]], "symbols": "Mg Bi Sr Bi Mg Mg Bi Sr Bi Mg Mg Bi Sr Bi Mg Mg Bi Sr Bi Mg Mg Bi Sr Bi Mg Mg Bi Sr Bi Mg O Ta O O Ta O O Ta O O Ta O O Ta O O Ta O O Ta O O Ta O O Ta O O Ta O O Ta O O Ta O O Ta O O Ta O O Ta O", "substrate_atoms": 30, "positions_from_the_learned_potential_A": [[2.4, 1.39, 7.37], [4.8, 2.77, 7.95], [0.0, 0.0, 10.07], [2.4, 1.38, 12.1], [4.8, 2.77, 13.06], [2.4, 1.38, 15.05], [4.8, 2.77, 16.02], [0.0, 0.0, 18.03], [2.4, 1.38, 20.04], [4.8, 2.77, 21.0], [2.4, 1.38, 22.99], [4.8, 2.77, 23.95], [0.03, 0.09, 26.07], [2.63, 1.37, 28.57], [0.22, 3.04, 28.94], [4.79, 5.54, 7.37], [2.4, 6.92, 7.95], [2.4, 4.16, 10.07], [4.8, 5.54, 12.1], [2.4, 6.92, 13.06], [4.8, 5.54, 15.05], [2.4, 6.92, 16.02], [2.4, 4.15, 18.03], [4.8, 5.54, 20.04], [2.4, 6.92, 21.0], [4.8, 5.54, 22.99], [2.4, 6.92, 23.95], [2.39, 4.06, 25.91], [4.75, 5.52, 27.56], [2.36, 6.7, 28.59], [2.26, 0.59, 43.03], [1.8, 1.98, 41.75], [0.46, 0.59, 41.11], [3.02, 1.98, 40.3], [4.26, 0.6, 39.32], [0.66, 1.98, 38.38], [3.03, 0.59, 37.8], [1.87, 1.98, 36.78], [0.69, 0.59, 35.84], [3.08, 2.01, 35.2], [4.3, 0.73, 34.25], [0.7, 1.99, 33.2], [3.05, 0.58, 32.7], [1.88, 1.8, 31.55], [0.53, 0.44, 31.06], [2.26, 6.13, 43.03], [1.8, 7.51, 41.75], [0.46, 6.13, 41.11], [3.02, 7.52, 40.3], [4.26, 6.13, 39.32], [0.66, 7.52, 38.38], [3.03, 6.13, 37.8], [1.87, 7.51, 36.78], [0.69, 6.13, 35.84], [3.17, 7.52, 35.18], [4.25, 6.03, 34.3], [0.64, 7.5, 33.48], [3.25, 6.13, 32.58], [1.79, 7.53, 31.9], [1.86, 6.2, 30.43], [2.26, 3.36, 43.03], [1.8, 4.74, 41.75], [0.46, 3.36, 41.11], [3.02, 4.75, 40.3], [4.26, 3.36, 39.32], [0.66, 4.75, 38.38], [3.03, 3.36, 37.8], [1.87, 4.74, 36.78], [0.68, 3.36, 35.78], [3.04, 4.72, 35.19], [4.28, 3.36, 34.19], [0.7, 4.8, 33.26], [3.08, 3.33, 32.45], [1.92, 4.81, 31.8], [1.0, 3.46, 30.75]], "relaxed_positions_A": [[2.4, 1.39, 7.37], [4.8, 2.77, 7.95], [0.0, 0.0, 10.07], [2.4, 1.38, 12.1], [4.8, 2.77, 13.06], [2.4, 1.38, 15.05], [4.8, 2.77, 16.02], [0.0, 0.0, 18.03], [2.4, 1.38, 20.04], [4.8, 2.77, 21.0], [2.4, 1.38, 22.99], [4.8, 2.77, 23.95], [0.03, 0.06, 26.03], [2.67, 1.37, 28.54], [0.24, 3.0, 28.95], [4.79, 5.54, 7.37], [2.4, 6.92, 7.95], [2.4, 4.16, 10.07], [4.8, 5.54, 12.1], [2.4, 6.92, 13.06], [4.8, 5.54, 15.05], [2.4, 6.92, 16.02], [2.4, 4.15, 18.03], [4.8, 5.54, 20.04], [2.4, 6.92, 21.0], [4.8, 5.54, 22.99], [2.4, 6.92, 23.95], [2.39, 4.1, 25.91], [4.76, 5.52, 27.67], [2.37, 6.74, 28.63], [2.24, 0.6, 43.09], [1.78, 1.98, 41.82], [0.44, 0.6, 41.17], [3.0, 1.99, 40.37], [4.24, 0.6, 39.39], [0.65, 1.99, 38.45], [3.01, 0.6, 37.86], [1.86, 1.99, 36.85], [0.73, 0.6, 35.84], [3.08, 2.0, 35.28], [4.28, 0.76, 34.3], [0.68, 2.01, 33.21], [2.98, 0.59, 32.75], [1.85, 1.8, 31.56], [0.51, 0.48, 31.08], [2.24, 6.14, 43.09], [1.78, 7.52, 41.82], [0.44, 6.14, 41.17], [3.0, 7.53, 40.37], [4.24, 6.14, 39.39], [0.65, 7.53, 38.45], [3.01, 6.14, 37.86], [1.86, 7.52, 36.85], [0.71, 6.14, 35.86], [3.19, 7.53, 35.23], [4.23, 6.01, 34.36], [0.55, 7.5, 33.47], [3.13, 6.13, 32.7], [1.75, 7.53, 31.93], [1.88, 6.21, 30.46], [2.24, 3.37, 43.09], [1.78, 4.75, 41.82], [0.44, 3.37, 41.17], [3.0, 4.76, 40.37], [4.24, 3.37, 39.39], [0.65, 4.76, 38.45], [3.01, 3.37, 37.86], [1.86, 4.75, 36.85], [0.71, 3.37, 35.85], [3.04, 4.71, 35.25], [4.28, 3.35, 34.24], [0.65, 4.79, 33.25], [3.04, 3.34, 32.47], [1.88, 4.8, 31.82], [0.97, 3.45, 30.75]], "largest_force_eV_per_A": 0.07}, "notes_on_the_results": {"warnings": ["The comparison with measurements had no search of the whole zone, and took every spin–orbit shift from r²SCAN, so it doesn't test how the edges of SrMg₂Bi₂ are found here."], "why_null": "Values of electron_barrier_eV, hole_barrier_eV and interface_dipole_eV that aren't known to be sound are left out."}, "run_times": ["structure search with the learned potential PET-MAD and D3 (75 atoms): 151 s on 16 vCPUs (AMD EPYC).", "r²SCAN+rVV10 potentials and edges of a bulk crystal in our DFT code (5 atoms): 5 s on 16 vCPUs (AMD EPYC).", "HSE06 band edges of a bulk crystal in our DFT code (5 atoms): 10 s on 16 vCPUs (AMD EPYC).", "r²SCAN+rVV10 relaxation of a slab in our DFT code, 3 runs (30 to 75 atoms): 25 to 168 s each on 16 vCPUs (AMD EPYC).", "r²SCAN+rVV10 single point of a slab in our DFT code, 3 runs (30 to 75 atoms): 34 to 164 s each on 16 vCPUs (AMD EPYC).", "HSE06 band edges of SrMg₂Bi₂, at listed points and over the zone, in our DFT code (5 atoms): 22 s on 16 vCPUs (Intel Xeon).", "HSE06 band edges of SrMg₂Bi₂ over the zone, without and with spin–orbit coupling, each started from r²SCAN, in our DFT code (5 atoms): 219 s on 16 vCPUs (Intel Xeon)."]}